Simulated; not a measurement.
{"title": "Pt dissolved in Ti₂AlN", "series": ["Guests in Ti₂AlN, between the sites", "Guests in Ti₂AlN, on the Al site", "Guests in Ti₂AlN, on the N site", "Guests in Ti₂AlN, on the Ti site", "Pt in conducting nitrides, between the sites", "Pt in conducting nitrides, on a metal's site", "Pt in conducting nitrides, on a non-metal's site"], "method": "Plane-wave PAW DFT in our DFT code, in a neutral periodic cell of the ideal crystal, of fixed size, at 0 K, with no zero-point energy or spin–orbit coupling. The learned potential PET-OMat-S 1.0 proposed starting structures, and gives none of the values. r²SCAN relaxed them with quicker settings: a 2×2×2 k-mesh, a smearing of 0.2 eV, coarser grids, larger cores for a host's late metals, and plane waves that fade out around 390 eV. r²SCAN's energies are single points at those structures, on a 6×6×5 mesh (interpolated from a coarser one) with that cutoff at 570 eV and a search for lower electronic and magnetic states, and are extrapolated from a smearing of 0.1 eV to none. PBEsol, RPBE and optB86b-vdW gave single points on the coarse mesh, with spin only where r²SCAN has moments and with those structures stretched to each one's own lattice, and take r²SCAN's correction for the mesh.", "definitions": "A solution energy is that of putting one guest atom in the crystal, and is positive where that costs energy. The guest comes from face-centred cubic Pt. A removed host atom joins its own pure element (hexagonal close-packed Ti; face-centred cubic Al; N₂ gas), so energies for different sites aren't for one equilibrium. A relaxation volume is by how much the defect would swell the crystal at a fixed shape (which the bulk modulus also assumes), from the cell's pressure. The strain energy is roughly what that swelling would take off the solution energy, and hasn't been taken off.", "known_errors": "These solution energies haven't been checked against measurements. In tests, a final mesh 1.6 times as dense moved 9 solution energies by 0.03 eV on average (0.9% of their size, and 0.06 eV at most). Cells of twice the size moved 15 solution energies by 0.05 eV on average (1.4% of their size, and 0.19 eV at most). VASP in our DFT code's place moved 9 solution energies by 0.01 eV on average (0.3% of their size, and 0.03 eV at most).", "host": {"name": "Ti₂AlN", "structure": "layered MAX phase", "space_group": "P6_3/mmc (194)", "r²SCAN lattice constants, Å": [2.977, 2.977, 13.621], "r²SCAN bulk modulus, GPa": 167, "supercell": "128 sites, at least 11.91 Å from their images", "formation energy, eV per atom": {"r²SCAN": -1.3, "PBEsol": -1.29, "RPBE": -1.07, "optB86b-vdW": -1.28}, "r²SCAN mean Bader charges, e": {"Ti": 1.36, "Al": -0.84, "N": -1.88}}, "sites": {"on the Ti site": {"solution energy, eV": {"against pure Ti": {"r²SCAN": 1.88, "PBEsol": 2.11, "RPBE": 1.73, "optB86b-vdW": 1.96}}, "agreement": "r²SCAN, PBEsol, RPBE and optB86b-vdW put it from 1.73 to 2.11 eV, a spread of 20% of r²SCAN's value.", "in r²SCAN": {"guest's nearest atoms' distances, Å": {"Al": [2.42, 2.42, 2.42], "N": [2.69, 2.69, 2.69], "Ti": [3.04, 3.04, 3.04, 3.04, 3.04, 3.04]}, "guest's Bader charge, e": -2.37, "guest's Bader volume, Å³": 27.5, "guest's moment, μB": 0.0, "relaxation volume, Å³": 3.6, "those distances in the perfect crystal, Å": {"N": [2.08, 2.08, 2.08]}, "guest's distance from the site, Å": 0.74, "largest move of a host atom, Å": 0.15, "strain energy of the fixed cell, eV": 0.0, "atoms around the guest (x y z from it, Å)": "Al 1.60 0.93 -1.56; Al -0.01 -1.85 -1.56; Al -1.61 0.92 -1.56; N 1.55 -0.90 2.00; N -0.01 1.80 2.00; N -1.56 -0.90 2.00; Ti 2.93 -0.02 0.77; Ti 1.45 2.55 0.77; Ti 1.48 -2.53 0.77; Ti -1.45 2.55 0.77; Ti -1.49 -2.53 0.77; Ti -2.94 -0.02 0.77; Ti 1.45 0.84 3.05; Ti -0.01 -1.69 3.05; Ti -1.47 0.84 3.05"}}, "on the Al site": {"solution energy, eV": {"against pure Al": {"r²SCAN": -0.73, "PBEsol": -0.7, "RPBE": -0.72, "optB86b-vdW": -0.69}}, "agreement": "r²SCAN, PBEsol, RPBE and optB86b-vdW put it from -0.73 to -0.69 eV, a spread of 5% of r²SCAN's value.", "in r²SCAN": {"guest's nearest atoms' distances, Å": {"Ti": [2.84, 2.84, 2.84, 2.84, 2.85, 2.85], "Al": [2.89, 2.89, 2.89, 2.89, 2.89, 2.89]}, "guest's Bader charge, e": -2.66, "guest's Bader volume, Å³": 29.2, "guest's moment, μB": 0.0, "relaxation volume, Å³": -0.1, "those distances in the perfect crystal, Å": {"Ti": [2.82, 2.82, 2.82, 2.82, 2.82, 2.82], "Al": [2.98, 2.98, 2.98, 2.98, 2.98, 2.98]}, "guest's distance from the site, Å": 0.0, "largest move of a host atom, Å": 0.09, "strain energy of the fixed cell, eV": 0.0, "atoms around the guest (x y z from it, Å)": "Ti -1.48 -0.85 2.27; Ti -1.48 -0.85 -2.27; Ti 0.00 1.71 2.27; Ti 1.49 -0.85 2.27; Ti 0.00 1.71 -2.27; Ti 1.49 -0.85 -2.27; Al -1.46 2.49 0.00; Al 1.43 -2.51 0.00; Al -1.43 -2.51 0.00; Al -2.89 0.02 0.00; Al 1.47 2.49 0.00; Al 2.89 0.02 0.00"}}, "on the N site": {"solution energy, eV": {"against pure N": {"r²SCAN": 7.64, "PBEsol": 7.69, "RPBE": 6.56, "optB86b-vdW": 7.55}}, "agreement": "r²SCAN, PBEsol, RPBE and optB86b-vdW put it from 6.56 to 7.69 eV, a spread of 15% of r²SCAN's value.", "in r²SCAN": {"guest's nearest atoms' distances, Å": {"Ti": [2.26, 2.26, 2.26], "Al": [2.72, 2.72, 2.72]}, "guest's Bader charge, e": -2.75, "guest's Bader volume, Å³": 26.7, "guest's moment, μB": 0.0, "relaxation volume, Å³": 25.4, "those distances in the perfect crystal, Å": {"Ti": [2.08, 2.08, 2.08, 2.08, 2.08, 2.08]}, "guest's distance from the site, Å": 1.32, "largest move of a host atom, Å": 0.55, "strain energy of the fixed cell, eV": 0.2, "atoms around the guest (x y z from it, Å)": "Ti 1.95 1.13 0.08; Ti -0.01 -2.26 0.08; Ti -1.96 1.12 0.08; Al 0.00 1.73 -2.10; Al 1.50 -0.86 -2.10; Al -1.50 -0.86 -2.10; Ti 0.00 1.73 2.44; Ti 1.50 -0.87 2.44; Ti -1.51 -0.87 2.44; N 1.52 2.63 1.34; N 3.04 0.00 1.34; N 1.51 -2.64 1.34; N -1.53 2.63 1.34; N -3.05 0.00 1.34; N -1.52 -2.64 1.34; Ti 2.98 -1.72 0.18; Ti 0.00 3.44 0.18; Ti -2.98 -1.72 0.18"}}, "added, as an interstitial": {"solution energy, eV": {"r²SCAN": 0.14, "PBEsol": 0.36, "RPBE": 0.22, "optB86b-vdW": 0.28}, "agreement": "r²SCAN, PBEsol, RPBE and optB86b-vdW put it from 0.14 to 0.36 eV, a spread of 157% of r²SCAN's value.", "in r²SCAN": {"form": "The guest lies off the sites, 1.71 Å from the nearest.", "guest's nearest atoms' distances, Å": {"Al": [2.27, 2.27, 2.28], "Ti": [2.81, 2.81, 2.82, 2.82, 2.82, 2.82]}, "guest's Bader charge, e": -3.61, "guest's Bader volume, Å³": 30.1, "guest's moment, μB": 0.0, "relaxation volume, Å³": 15.7, "atoms around the guest (x y z from it, Å)": "Al -1.95 1.16 0.00; Al 0.04 -2.27 0.00; Al 1.97 1.14 0.00; Ti -1.48 -0.85 -2.23; Ti -1.48 -0.85 2.24; Ti 1.50 -0.85 -2.23; Ti 0.01 1.72 -2.23; Ti 1.50 -0.85 2.23; Ti 0.01 1.72 2.23; N 0.01 0.01 -3.40; N 0.01 0.01 3.40; Al -3.02 -1.74 0.00", "strain energy of the fixed cell, eV": 0.08}}}, "run_times": ["r²SCAN relaxation of the perfect supercell, in our DFT code (128 atoms): 70 s on 16 vCPUs (AMD EPYC).", "r²SCAN single points at the full cutoff, on the fine mesh with a search for lower electronic states, and on the coarse mesh, in our DFT code, 8 runs (128 to 129 atoms): 39 to 50 s each on one H100.", "single points in PBEsol, RPBE, optB86b-vdW, in our DFT code, 5 runs (128 to 129 atoms): 14 to 44 s each on one H100.", "relaxations of a reference crystal or molecule in each functional, in our DFT code, 10 runs (1 to 8 atoms): 6 to 54 s each on 8 vCPUs (AMD EPYC).", "a search for single sites' forms with the learned potential PET-OMat-S 1.0, which only proposes structures, 3 runs (128 atoms): 81 to 176 s each on 4 vCPUs (AMD EPYC, Intel Xeon).", "r²SCAN relaxations of one site, in our DFT code, 3 runs (128 atoms): 200 to 347 s each on 8 vCPUs (Intel Xeon).", "a search for forms and paths with the learned potential PET-OMat-S 1.0, which only proposes structures (129 atoms): 1,908 s on 8 vCPUs (Intel Xeon).", "a stretch of the search for the lowest path, which is many r²SCAN relaxations and elastic bands, in our DFT code (129 atoms): 291 s on one H100."]}